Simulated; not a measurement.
{"material": "R3m BaTiO₃(11-20) on Fm-3m PbTe(110)", "family": "junctions of semiconductors and insulators", "design": {"substrate": "PbTe", "film": "BaTiO3 R3m", "fit": 1}, "method": "One abrupt interface between two stoichiometric slabs in vacuum, at 0 K, with the film strained to the substrate. Indices are on the axes of each space group's standard setting. Each crystal was relaxed beforehand in r²SCAN+rVV10 in VASP. The learned potential PET-MAD ranked its faces and endings, and with D3 chose the arrangement, and but for magnetic metals and some other magnets set the film's thinning and inner displacements and each slab's far face, which DFT holds as they are. r²SCAN+rVV10 in our DFT code (PAW, 480 eV, dipole correction) relaxed up to 6 Å on each side of the interface, and the same atoms of each slab alone, for up to three pairs of endings. The values are those of the pair with the highest work of separation less the cost of its two cuts, which is the potential's less what the bare slabs gain in DFT. Band edges are those of the unstrained bulk crystals in HSE06, plus any spin–orbit shift, lined up by the atoms' potentials in each slab's middle, and followed to the interface along any field there. The spin–orbit shifts of PbTe are HSE06's own, on that build. They're how far the whole zone's edges move, against the mean potential, when the coupling is turned on. The spin–orbit shifts of BaTiO₃ are from r²SCAN in VASP.", "check_against_measurements": {"summary": "The valence offsets were compared with published measurements on 103 pairs, whatever face was measured, and the conduction offsets on 40, many of them derived from measured gaps. They were 0.91 and 0.93 eV off (root mean square). Half of the valence offsets were within 0.38 eV, but 19 missed by over 1 eV, and the worst by 3.9 eV. Sorted afterwards, those with a face that is said to be made neutral by a partly filled plane, or with a warning of a field, did no better than predicting no change, and those with a gap of over 6 eV were about 1.2 eV off. The work and the dipole are unchecked. About a fifth of the library was added after this comparison: most of its magnets, ordered alloys and semimetals, every crystal of over 24 atoms, and those with Pr, Nd or a noble gas.", "properties": {"valence offset": {"bar": "missed, with a mean error in a change of 0.92 eV, against a bar of 0.35 and 1.76 for predicting no change", "least_change_taken_as_resolved": "0.95 eV"}, "conduction offset": {"bar": "missed, with a mean error in a change of 0.70 eV, against a bar of 0.35 and 1.42 for predicting no change", "least_change_taken_as_resolved": "0.95 eV"}}}, "known_limit": "Our DFT code often warns that a k-mesh, which is shifted off Γ, lacks the crystal's symmetry. For 107 bulk crystals with that warning, the HSE06 gaps were within 0.1 eV of VASP's. Its effect on the slabs is untested.", "warnings": ["Nothing tests how far the two crystals would react in time, or whether this interface could be grown. Other faces, endings or oxygen contents can give very different values."], "caution": "Some of these results are doubtful; see the notes after them.", "substrate": {"formula": "PbTe", "space_group": "Fm-3m", "lattice_lengths_A": [6.508, 6.508, 6.508], "face": "(110)", "cells_in_the_ending": 1, "outer_planes_before_relaxing": "PbTe, PbTe at 2.3 Å", "on_the_relaxed_bare_face": "each element's outermost atom lies at a depth of 0.0 Å for Te and 0.2 Å for Pb", "hse06_gap_eV": 0.2, "r2scan_rvv10_gap_without_spin_orbit_coupling_eV": 1.03, "spin_orbit_coupling_included": true, "bare_ionisation_energy_eV": 4.74, "bare_electron_affinity_eV": 4.54}, "film": {"formula": "BaTiO3", "space_group": "R3m", "lattice_lengths_A": [5.654, 5.654, 6.944], "face": "(11-20)", "cells_in_the_ending": 1, "outer_planes_before_relaxing": "O, BaTiO at 1.4 Å, O₂ at 2.8 Å (the cut goes through a plane of O₂, and leaves it partly filled, with O)", "on_the_relaxed_bare_face": "each element's outermost atom lies at a depth of 0.0 Å for O, 1.0 Å for Ba and 1.2 Å for Ti", "note": "The lattice lengths are the unstrained crystal's, and the bare levels the strained film's.", "hse06_gap_eV": 3.67, "r2scan_rvv10_gap_without_spin_orbit_coupling_eV": 2.6, "spin_orbit_coupling_included": true, "bare_ionisation_energy_eV": 7.08, "bare_electron_affinity_eV": 3.41}, "fit": "4 cells of BaTiO₃(11-20) on 3 of PbTe(110), with [1-10-1] along [1-1-2], in 89.8 Å² and 200 atoms; the film is strained by −0.3% and −0.6% in the plane and +0.6% along its normal", "values": {"valence_offset_eV": -2.74, "conduction_offset_eV": 0.73, "work_of_separation_J_per_m2": 0.6, "shortest_distance_across_A": 2.39, "interface_dipole_eV": -0.4, "alignment": "straddling (type I), with the lower conduction edge in PbTe and the higher valence edge in PbTe"}, "standard_errors": {}, "definitions": {"valence_offset_eV": "The film's valence edge less the substrate's.", "conduction_offset_eV": "The film's conduction edge less the substrate's.", "work_of_separation_J_per_m2": "The energy to part the interface into two relaxed slabs, with the film still strained.", "shortest_distance_across_A": "The shortest distance between an atom of the substrate and one of the film.", "interface_dipole_eV": "How far joining raises the film's levels against the substrate's, from where a common vacuum level puts them."}, "search": ["the learned potential PET-MAD, with D3's dispersion, relaxed 32 placings, and has a work of separation of 0.63 J/m² for this one", "PbTe ends, before relaxing and in one cell of its face, in PbTe, PbTe at 2.3 Å", "BaTiO₃ ends, before relaxing and in one cell of its face, in O, BaTiO at 1.4 Å, O₂ at 2.8 Å (the cut goes through a plane of O₂, and leaves it partly filled, with O)"], "other_endings": [], "bonding": "shortest distance across 2.39 Å (O–Pb, the film's atom first); contacts within 1.17 times their covalent radii and 0.7 Å of both atoms' shortest: O–Pb 1.1 per nm² at 2.39 Å, Ba–Te 5.6 per nm² at 3.44–3.95 Å, Ba–Pb 1.1 per nm² at 3.95 Å", "structure": {"cell_A": [[4.602, 6.508, 0.0], [-9.203, 6.508, 0.0], [0.0, 0.0, 56.0]], "symbols": "Pb Te Pb Te Pb Te Pb Te Pb Te Pb Te Pb Te Pb Te Pb Te Pb Te Pb Te Pb Te Pb Te Pb Te Pb Te Pb Te Pb Te Pb Te Pb Te Pb Te Pb Te Pb Te Pb Te Pb Te Pb Te Pb Te Pb Te Pb Te Pb Te Pb Te O Ba Ti O O O Ba Ti O O O Ba Ti O O O Ba Ti O O O Ba Ti O O O Ba Ti O O O Ba Ti O O O Ba Ti O O O Ba Ti O O O Ba Ti O O O Ba Ti O O O Ba Ti O O O Ba Ti O O O Ba Ti O O O Ba Ti O O O Ba Ti O O O Ba Ti O O O Ba Ti O O O Ba Ti O O O Ba Ti O O O Ba Ti O O O Ba Ti O O O Ba Ti O O O Ba Ti O O O Ba Ti O O O Ba Ti O O O Ba Ti O O O Ba Ti O O", "substrate_atoms": 60, "positions_from_the_learned_potential_A": [[-2.3, 9.92, 7.1], [-6.9, 6.44, 6.92], [-4.6, 6.51, 9.03], [-4.6, 9.74, 9.15], [-2.3, 9.76, 11.56], [-6.9, 6.51, 11.56], [-4.6, 13.02, 13.86], [-4.6, 9.76, 13.86], [-2.3, 9.76, 16.17], [-2.3, 6.51, 16.17], [-4.6, 6.51, 18.47], [-4.6, 9.76, 18.47], [-2.3, 9.76, 20.77], [-6.9, 6.51, 20.77], [-4.6, 6.51, 23.07], [-4.6, 9.76, 23.07], [-2.27, 9.81, 25.73], [-2.36, 6.5, 25.35], [-4.17, 6.63, 27.99], [-4.81, 9.7, 27.83], [2.3, 3.42, 7.1], [2.3, 6.44, 6.92], [-4.6, 13.01, 9.03], [-0.0, 3.23, 9.15], [-6.9, 9.76, 11.56], [2.3, 6.51, 11.56], [0.0, 6.51, 13.86], [0.0, 3.25, 13.86], [-6.9, 9.76, 16.17], [-6.9, 6.51, 16.17], [0.0, 0.0, 18.47], [-0.0, 3.25, 18.47], [-6.9, 9.76, 20.77], [2.3, 6.51, 20.77], [0.0, 0.0, 23.07], [0.0, 3.25, 23.07], [-6.9, 9.72, 25.45], [-6.95, 6.48, 25.47], [0.01, 0.13, 27.48], [0.06, 3.22, 27.48], [-2.3, 3.42, 7.1], [-2.3, 6.44, 6.92], [-0.0, 6.51, 9.03], [-0.0, 9.74, 9.15], [-2.3, 3.25, 11.56], [-2.3, 6.51, 11.56], [-4.6, 6.51, 13.86], [-0.0, 9.76, 13.86], [-2.3, 3.25, 16.17], [2.3, 6.51, 16.17], [-0.0, 6.51, 18.47], [-4.6, 3.25, 18.47], [-2.3, 3.25, 20.77], [-2.3, 6.51, 20.77], [-0.0, 6.51, 23.07], [-0.0, 9.76, 23.07], [-2.32, 3.28, 25.53], [2.37, 6.48, 25.42], [-0.01, 6.46, 27.49], [-4.52, 3.32, 27.79], [-4.31, 8.8, 49.08], [-4.31, 11.23, 48.04], [-3.33, 8.1, 47.82], [-1.88, 9.54, 47.9], [-4.24, 8.77, 46.41], [-1.88, 7.09, 46.54], [-2.02, 9.6, 45.04], [-0.98, 6.35, 45.09], [-4.25, 11.25, 45.08], [-1.94, 7.15, 43.66], [-4.24, 8.77, 43.64], [-4.35, 11.23, 42.23], [-3.28, 7.97, 42.23], [-1.96, 9.63, 42.23], [-4.24, 8.77, 40.82], [-1.94, 7.15, 40.79], [-2.04, 9.6, 39.38], [-0.98, 6.34, 39.38], [-4.26, 11.26, 39.38], [-1.94, 7.15, 37.98], [-4.24, 8.77, 37.95], [-4.35, 11.23, 36.54], [-3.28, 7.97, 36.54], [-1.96, 9.63, 36.54], [-4.25, 8.77, 35.1], [-1.96, 7.15, 35.08], [-2.03, 9.61, 33.71], [-0.93, 6.31, 33.78], [-4.26, 11.23, 33.67], [-1.97, 7.1, 32.23], [-4.32, 8.74, 32.05], [-4.3, 11.22, 30.89], [-2.95, 7.94, 30.94], [-1.97, 9.56, 30.88], [-2.31, 7.19, 29.38], [0.29, 5.55, 49.08], [0.3, 7.98, 48.04], [1.27, 4.85, 47.82], [2.72, 6.28, 47.9], [0.36, 5.51, 46.41], [-6.48, 10.35, 46.54], [2.58, 6.34, 45.04], [-5.58, 9.61, 45.09], [0.35, 8.0, 45.08], [2.66, 3.89, 43.66], [0.36, 5.52, 43.64], [0.26, 7.97, 42.23], [1.32, 4.71, 42.23], [2.64, 6.38, 42.23], [0.36, 5.52, 40.82], [2.66, 3.89, 40.79], [2.56, 6.34, 39.38], [-5.58, 9.59, 39.38], [0.34, 8.01, 39.38], [2.66, 3.89, 37.98], [0.36, 5.52, 37.95], [0.26, 7.97, 36.54], [1.32, 4.71, 36.54], [2.64, 6.38, 36.54], [0.32, 5.54, 35.13], [2.63, 3.89, 35.06], [2.59, 6.35, 33.76], [-5.56, 9.6, 33.68], [0.31, 8.0, 33.68], [2.67, 3.85, 32.25], [0.33, 5.55, 32.36], [0.31, 8.01, 30.78], [1.3, 4.84, 31.02], [2.74, 6.25, 30.98], [0.43, 5.61, 29.66], [-6.61, 5.55, 49.08], [-6.61, 7.98, 48.04], [-5.63, 4.85, 47.82], [-4.18, 6.28, 47.9], [-6.54, 5.51, 46.41], [-4.18, 3.84, 46.54], [-4.32, 6.34, 45.04], [-3.28, 3.1, 45.09], [-6.55, 8.0, 45.08], [-4.24, 3.89, 43.66], [-6.54, 5.52, 43.64], [-6.65, 7.97, 42.23], [-5.58, 4.71, 42.23], [-4.26, 6.38, 42.23], [-6.54, 5.52, 40.82], [-4.24, 3.89, 40.79], [-4.35, 6.34, 39.38], [-3.28, 3.09, 39.38], [-6.56, 8.01, 39.38], [-4.24, 3.89, 37.98], [-6.54, 5.52, 37.95], [-6.65, 7.97, 36.54], [-5.58, 4.71, 36.54], [-4.26, 6.38, 36.54], [-6.57, 5.53, 35.14], [-4.28, 3.91, 35.06], [-4.33, 6.34, 33.67], [-3.3, 3.12, 33.66], [-6.54, 7.98, 33.67], [-4.18, 3.86, 32.22], [-6.55, 5.49, 32.34], [-6.61, 8.03, 30.79], [-5.68, 4.89, 30.83], [-4.34, 6.25, 30.75], [-6.74, 5.63, 29.65], [-2.01, 2.29, 49.08], [-2.0, 4.72, 48.04], [-1.03, 1.59, 47.82], [0.42, 3.03, 47.9], [-1.94, 2.26, 46.41], [-8.78, 7.09, 46.54], [0.28, 3.09, 45.04], [-7.88, 6.35, 45.09], [-1.95, 4.74, 45.08], [0.36, 0.64, 43.66], [-1.94, 2.27, 43.64], [-2.04, 4.72, 42.23], [-0.98, 1.46, 42.23], [0.34, 3.13, 42.23], [-1.94, 2.27, 40.82], [0.36, 0.64, 40.79], [0.26, 3.09, 39.38], [-7.88, 6.34, 39.38], [-1.96, 4.75, 39.38], [0.36, 0.64, 37.98], [-1.94, 2.27, 37.95], [-2.04, 4.72, 36.54], [-0.98, 1.46, 36.54], [0.34, 3.13, 36.54], [-1.96, 2.27, 35.16], [0.34, 0.64, 35.06], [0.27, 3.08, 33.74], [-7.84, 6.35, 33.7], [-1.95, 4.76, 33.7], [-8.74, 7.11, 32.21], [-1.95, 2.25, 32.39], [-2.0, 4.69, 30.55], [-1.01, 1.55, 31.01], [0.39, 3.09, 30.94], [-1.95, 2.15, 29.69]], "relaxed_positions_A": [[-2.3, 9.92, 7.1], [-6.9, 6.44, 6.92], [-4.6, 6.51, 9.03], [-4.6, 9.74, 9.15], [-2.3, 9.76, 11.56], [-6.9, 6.51, 11.56], [-4.6, 13.02, 13.86], [-4.6, 9.76, 13.86], [-2.3, 9.76, 16.17], [-2.3, 6.51, 16.17], [-4.6, 6.51, 18.47], [-4.6, 9.76, 18.47], [-2.3, 9.76, 20.77], [-6.9, 6.51, 20.77], [-4.6, 6.51, 23.07], [-4.6, 9.76, 23.07], [-2.35, 9.77, 25.68], [-2.41, 6.51, 25.37], [-4.56, 6.49, 27.71], [-4.77, 9.68, 27.82], [2.3, 3.42, 7.1], [2.3, 6.44, 6.92], [-4.6, 13.01, 9.03], [-0.0, 3.23, 9.15], [-6.9, 9.76, 11.56], [2.3, 6.51, 11.56], [0.0, 6.51, 13.86], [0.0, 3.25, 13.86], [-6.9, 9.76, 16.17], [-6.9, 6.51, 16.17], [0.0, 0.0, 18.47], [0.0, 3.25, 18.47], [-6.9, 9.76, 20.77], [2.3, 6.51, 20.77], [0.0, 0.0, 23.07], [0.0, 3.25, 23.07], [-6.88, 9.75, 25.42], [-6.93, 6.49, 25.55], [-0.07, 0.24, 27.5], [0.05, 3.27, 27.43], [-2.3, 3.42, 7.1], [-2.3, 6.44, 6.92], [-0.0, 6.51, 9.03], [-0.0, 9.74, 9.15], [-2.3, 3.25, 11.56], [-2.3, 6.51, 11.56], [-4.6, 6.51, 13.86], [0.0, 9.76, 13.86], [-2.3, 3.25, 16.17], [2.3, 6.51, 16.17], [0.0, 6.51, 18.47], [-4.6, 3.25, 18.47], [-2.3, 3.25, 20.77], [-2.3, 6.51, 20.77], [0.0, 6.51, 23.07], [0.0, 9.76, 23.07], [-2.33, 3.28, 25.46], [2.37, 6.5, 25.42], [-0.07, 6.49, 27.49], [-4.54, 3.32, 27.75], [-4.27, 8.8, 49.04], [-4.27, 11.23, 48.0], [-3.3, 8.1, 47.78], [-1.84, 9.53, 47.86], [-4.2, 8.76, 46.37], [-1.84, 7.09, 46.51], [-1.98, 9.59, 45.0], [-0.94, 6.35, 45.05], [-4.21, 11.25, 45.04], [-1.9, 7.14, 43.63], [-4.2, 8.77, 43.6], [-4.31, 11.22, 42.19], [-3.24, 7.96, 42.19], [-1.92, 9.63, 42.19], [-4.2, 8.77, 40.78], [-1.9, 7.14, 40.75], [-2.01, 9.6, 39.34], [-0.94, 6.34, 39.34], [-4.22, 11.26, 39.34], [-1.9, 7.14, 37.94], [-4.2, 8.77, 37.91], [-4.31, 11.22, 36.5], [-3.24, 7.96, 36.5], [-1.92, 9.63, 36.5], [-4.21, 8.77, 35.09], [-1.93, 7.16, 35.06], [-2.01, 9.6, 33.66], [-0.92, 6.3, 33.73], [-4.23, 11.25, 33.66], [-1.95, 7.13, 32.24], [-4.32, 8.8, 32.14], [-4.26, 11.21, 30.86], [-2.94, 7.85, 30.86], [-1.96, 9.61, 30.87], [-2.1, 7.18, 29.46], [0.33, 5.55, 49.04], [0.33, 7.98, 48.0], [1.31, 4.85, 47.78], [2.76, 6.28, 47.86], [0.4, 5.51, 46.37], [-6.44, 10.35, 46.51], [2.62, 6.34, 45.0], [-5.54, 9.6, 45.05], [0.39, 7.99, 45.04], [2.7, 3.89, 43.63], [0.4, 5.52, 43.6], [0.29, 7.97, 42.19], [1.36, 4.71, 42.19], [2.68, 6.38, 42.19], [0.4, 5.52, 40.78], [2.7, 3.89, 40.75], [2.59, 6.34, 39.34], [-5.54, 9.59, 39.34], [0.38, 8.01, 39.34], [2.7, 3.89, 37.94], [0.4, 5.52, 37.91], [0.29, 7.97, 36.5], [1.36, 4.71, 36.5], [2.68, 6.38, 36.5], [0.35, 5.55, 35.11], [2.66, 3.9, 35.05], [2.62, 6.34, 33.73], [-5.5, 9.57, 33.61], [0.35, 8.02, 33.65], [2.69, 3.86, 32.23], [0.35, 5.56, 32.33], [0.32, 8.0, 30.75], [1.32, 4.83, 31.0], [2.78, 6.25, 30.98], [0.48, 5.6, 29.64], [-6.57, 5.55, 49.04], [-6.57, 7.98, 48.0], [-5.6, 4.85, 47.78], [-4.14, 6.28, 47.86], [-6.5, 5.51, 46.37], [-4.14, 3.84, 46.51], [-4.29, 6.34, 45.0], [-3.24, 3.1, 45.05], [-6.51, 7.99, 45.04], [-4.2, 3.89, 43.63], [-6.5, 5.52, 43.6], [-6.61, 7.97, 42.19], [-5.54, 4.71, 42.19], [-4.22, 6.38, 42.19], [-6.51, 5.52, 40.78], [-4.2, 3.89, 40.75], [-4.31, 6.34, 39.34], [-3.24, 3.08, 39.34], [-6.52, 8.01, 39.34], [-4.2, 3.89, 37.94], [-6.5, 5.52, 37.91], [-6.61, 7.97, 36.5], [-5.54, 4.71, 36.5], [-4.22, 6.38, 36.5], [-6.53, 5.53, 35.12], [-4.24, 3.92, 35.03], [-4.3, 6.35, 33.64], [-3.27, 3.11, 33.62], [-6.52, 7.98, 33.67], [-4.14, 3.88, 32.17], [-6.51, 5.51, 32.32], [-6.57, 8.03, 30.77], [-5.65, 4.86, 30.83], [-4.28, 6.33, 30.77], [-6.65, 5.66, 29.62], [-1.97, 2.29, 49.04], [-1.97, 4.72, 48.0], [-1.0, 1.59, 47.78], [0.46, 3.02, 47.86], [-1.9, 2.26, 46.37], [-8.74, 7.09, 46.51], [0.32, 3.09, 45.0], [-7.84, 6.35, 45.05], [-1.91, 4.74, 45.04], [0.4, 0.64, 43.63], [-1.9, 2.26, 43.6], [-2.01, 4.72, 42.19], [-0.94, 1.46, 42.19], [0.38, 3.12, 42.19], [-1.9, 2.26, 40.78], [0.4, 0.64, 40.75], [0.29, 3.09, 39.34], [-7.84, 6.34, 39.34], [-1.92, 4.75, 39.34], [0.4, 0.64, 37.94], [-1.9, 2.26, 37.91], [-2.01, 4.72, 36.5], [-0.94, 1.46, 36.5], [0.38, 3.12, 36.5], [-1.93, 2.27, 35.14], [0.37, 0.65, 35.04], [0.32, 3.08, 33.71], [-7.81, 6.35, 33.67], [-1.92, 4.76, 33.68], [-8.7, 7.11, 32.18], [-1.92, 2.25, 32.37], [-1.98, 4.66, 30.44], [-0.98, 1.54, 30.99], [0.42, 3.09, 30.92], [-1.92, 2.11, 29.66]], "largest_force_eV_per_A": 0.052}, "notes_on_the_results": {"warnings": ["Spin–orbit coupling may close or invert PbTe's gap, so its edges may be out by a few tenths of an eV.", "BaTiO₃'s bare levels, and so the dipole, are those of its partly filled plane, and may be far from a real surface's. So may the line-up, where the crystals hardly bond.", "The joined cell has rearranged, moving an atom of O in BaTiO₃ by 2.6 Å, and another search could end elsewhere.", "The comparison with measurements had no search of the whole zone, and took every spin–orbit shift from r²SCAN, so it doesn't test how the edges of PbTe are found here."]}, "run_times": ["structure search with the learned potential PET-MAD and D3 (200 atoms): 634 s on 16 vCPUs (AMD EPYC).", "r²SCAN+rVV10 potentials and edges of a bulk crystal in our DFT code, 2 runs (2 to 5 atoms): 8 s each on 16 vCPUs (Intel Xeon).", "HSE06 band edges of a bulk crystal in our DFT code, 2 runs (2 to 5 atoms): 6 to 7 s each on 16 vCPUs (AMD EPYC).", "r²SCAN+rVV10 relaxation of a slab in our DFT code, 3 runs (60 to 200 atoms): 35 to 1,154 s each on 16 vCPUs (AMD EPYC, Intel Xeon).", "r²SCAN+rVV10 single point of a slab in our DFT code, 3 runs (60 to 200 atoms): 49 to 474 s each on 16 vCPUs (AMD EPYC, Intel Xeon).", "HSE06 band edges of PbTe, at listed points and over the zone, in our DFT code (2 atoms): 8 s on 16 vCPUs (AMD EPYC).", "HSE06 band edges of PbTe over the zone, without and with spin–orbit coupling, each started from r²SCAN, in our DFT code (2 atoms): 23 s on 16 vCPUs (Intel Xeon).", "HSE06 band edges of BaTiO₃, at listed points and over the zone, in our DFT code (5 atoms): 9 s on 16 vCPUs (AMD EPYC)."]}